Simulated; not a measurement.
{"material": "C2/c Y₂MoO₆(010) on Pnma Sr₂Si(001)", "family": "junctions of semiconductors and insulators", "design": {"substrate": "Sr2Si", "film": "Y2MoO6", "fit": 1}, "method": "One abrupt interface between two stoichiometric slabs in vacuum, at 0 K, with the film strained to the substrate. Indices are on the axes of each space group's standard setting. Each crystal was relaxed beforehand in r²SCAN+rVV10 in VASP. The learned potential PET-MAD ranked its faces and endings, and with D3 chose the arrangement, and but for magnetic metals and some other magnets set the film's thinning and inner displacements and each slab's far face, which DFT holds as they are. r²SCAN+rVV10 in our DFT code (PAW, 480 eV, dipole correction) relaxed up to 6 Å on each side of the interface, and the same atoms of each slab alone, for up to three pairs of endings. The values are those of the pair with the highest work of separation less the cost of its two cuts, which is the potential's less what the bare slabs gain in DFT. Band edges are those of the unstrained bulk crystals in HSE06, plus any spin–orbit shift from r²SCAN in VASP, lined up by the atoms' potentials in each slab's middle, and followed to the interface along any field there.", "check_against_measurements": {"summary": "The valence offsets were compared with published measurements on 103 pairs, whatever face was measured, and the conduction offsets on 40, many of them derived from measured gaps. They were 0.91 and 0.93 eV off (root mean square). Half of the valence offsets were within 0.38 eV, but 19 missed by over 1 eV, and the worst by 3.9 eV. Sorted afterwards, those with a face that is said to be made neutral by a partly filled plane, or with a warning of a field, did no better than predicting no change, and those with a gap of over 6 eV were about 1.2 eV off. The work and the dipole are unchecked. About a fifth of the library was added after this comparison: most of its magnets, ordered alloys and semimetals, every crystal of over 24 atoms, and those with Pr, Nd or a noble gas.", "properties": {"valence offset": {"bar": "missed, with a mean error in a change of 0.92 eV, against a bar of 0.35 and 1.76 for predicting no change", "least_change_taken_as_resolved": "0.95 eV"}, "conduction offset": {"bar": "missed, with a mean error in a change of 0.70 eV, against a bar of 0.35 and 1.42 for predicting no change", "least_change_taken_as_resolved": "0.95 eV"}}}, "warnings": ["Only those faces of Y₂MoO₆ that have small cells were tried, so it may have one of lower energy.", "Nothing tests how far the two crystals would react in time, or whether this interface could be grown. Other faces, endings or oxygen contents can give very different values."], "caution": "Some of these results are doubtful; see the notes after them.", "substrate": {"formula": "Sr2Si", "space_group": "Pnma", "lattice_lengths_A": [8.091, 5.12, 9.56], "face": "(001)", "cells_in_the_ending": 1, "outer_planes_before_relaxing": "Sr, SrSi at 0.8 Å, SrSi at 2.5 Å", "on_the_relaxed_bare_face": "each element's outermost atom lies at a depth of 0.0 Å for Sr and 0.8 Å for Si", "hse06_gap_eV": 0.79, "r2scan_rvv10_gap_without_spin_orbit_coupling_eV": 0.59, "spin_orbit_coupling_included": true, "bare_ionisation_energy_eV": 2.72, "bare_electron_affinity_eV": 1.93}, "film": {"formula": "Y2MoO6", "space_group": "C2/c", "lattice_lengths_A": [16.307, 10.98, 5.335], "face": "(010)", "cells_in_the_ending": 1, "outer_planes_before_relaxing": "O₄, O₂ at 0.4 Å, Y₃ at 1.0 Å, YMo₂ at 1.3 Å", "on_the_relaxed_bare_face": "each element's outermost atom lies at a depth of 0.0 Å for O, 0.9 Å for Y and 1.1 Å for Mo", "note": "The lattice lengths are the unstrained crystal's, and the bare levels the strained film's.", "hse06_gap_eV": 3.33, "r2scan_rvv10_gap_without_spin_orbit_coupling_eV": 2.3, "spin_orbit_coupling_included": true, "bare_ionisation_energy_eV": 7.78, "bare_electron_affinity_eV": 4.45}, "fit": "1 cell of Y₂MoO₆(010) on 2 of Sr₂Si(001), with [001] along [010], in 82.9 Å² and 204 atoms; the film is strained by +4.5% and −4.1% in the plane and +0.3% along its normal", "values": {"valence_offset_eV": -2.88, "conduction_offset_eV": -0.34, "work_of_separation_J_per_m2": 1.25, "shortest_distance_across_A": 2.4, "interface_dipole_eV": 2.18, "alignment": "staggered (type II), with the lower conduction edge in Y₂MoO₆ and the higher valence edge in Sr₂Si"}, "standard_errors": {"valence_offset_eV": 0.2, "conduction_offset_eV": 0.2, "interface_dipole_eV": 0.2}, "definitions": {"valence_offset_eV": "The film's valence edge less the substrate's.", "conduction_offset_eV": "The film's conduction edge less the substrate's.", "work_of_separation_J_per_m2": "The energy to part the interface into two relaxed slabs, with the film still strained.", "shortest_distance_across_A": "The shortest distance between an atom of the substrate and one of the film.", "interface_dipole_eV": "How far joining raises the film's levels against the substrate's, from where a common vacuum level puts them.", "standard_errors": "Rough allowances for tied endings, a field in a slab, charge in r²SCAN's bands or a semimetal's gap on the k-mesh. They aren't statistical, and leave out the method's own error."}, "search": ["the learned potential PET-MAD, with D3's dispersion, relaxed 30 placings of 2 pairs of endings, and has a work of separation of 1.45 J/m² for this one", "Sr₂Si ends, before relaxing and in one cell of its face, in Sr, SrSi at 0.8 Å, SrSi at 2.5 Å", "Y₂MoO₆ ends, before relaxing and in one cell of its face, in O₄, O₂ at 0.4 Å, Y₃ at 1.0 Å, YMo₂ at 1.3 Å"], "other_endings": ["in the same DFT with Y₂MoO₆ ending in O, O₃ at 0.5 Å, O₂ at 0.8 Å, Y₃ at 1.4 Å (the cut goes through a plane of O₄, and leaves it partly filled, with O), which ranks 0.13 J/m² behind: valence offset −2.77 eV, conduction offset −0.23 eV, dipole +2.29 eV and work of separation 1.23 J/m², with a bare ionisation energy of 7.77 eV for Y₂MoO₆ and O–Si nearest across (its joined cell's furthest atom, of O, moved 2.54 Å; less sure, for a rearranged joined cell and a rearranged bare slab)"], "bonding": "shortest distance across 2.40 Å (O–Sr, the film's atom first); contacts within 1.17 times their covalent radii and 0.7 Å of both atoms' shortest: O–Sr 10.9 per nm² at 2.40–3.03 Å, Mo–Sr 1.2 per nm² at 3.08 Å, Y–Si 1.2 per nm² at 3.14 Å", "structure": {"cell_A": [[5.12, 0.0, 0.0], [0.0, 16.182, 0.0], [0.0, 0.0, 60.48]], "symbols": "Sr Si Sr Sr Si Sr Sr Si Sr Sr Si Sr Sr Si Sr Sr Si Sr Sr Si Sr Sr Si Sr Sr Si Sr Sr Si Sr Sr Si Sr Sr Si Sr Sr Si Sr Sr Si Sr Sr Si Sr Sr Si Sr Sr Si Sr Sr Si Sr Sr Si Sr Sr Si Sr O O O O O O Y Y Y Y Mo Mo O O O O O O O O O O O O Mo Mo Y Y Y Y O O O O O O O O O O O O Y Y Y Y Mo Mo O O O O O O O O O O O O Mo Mo Y Y Y Y O O O O O O O O O O O O Y Y Y Y Mo Mo O O O O O O O O O O O O Mo Mo Y Y Y Y O O O O O O O O O O O O Y Y Y Y Mo Mo O O O O O O O O O O O O Mo Mo Y Y Y Y O O O O O O", "substrate_atoms": 60, "positions_from_the_learned_potential_A": [[3.84, 3.73, 7.57], [1.28, 2.08, 8.35], [1.27, 7.06, 8.2], [3.84, 1.16, 9.94], [3.83, 6.07, 9.99], [1.28, 4.01, 10.78], [1.28, 8.0, 12.23], [3.84, 2.05, 12.94], [3.84, 5.27, 13.18], [1.28, 2.82, 14.67], [1.28, 6.04, 14.9], [3.84, 0.15, 15.6], [3.84, 4.2, 17.02], [1.28, 1.99, 17.72], [1.28, 6.86, 17.96], [3.84, 1.23, 19.45], [3.84, 6.1, 19.68], [1.28, 3.89, 20.38], [1.28, 7.94, 21.8], [3.84, 2.05, 22.5], [3.84, 5.27, 22.74], [1.28, 2.82, 24.23], [1.28, 6.04, 24.46], [3.84, 0.13, 25.31], [3.92, 3.99, 26.67], [1.29, 1.86, 27.26], [1.32, 6.9, 27.53], [3.97, 0.9, 29.56], [3.92, 5.99, 28.96], [1.54, 4.01, 29.81], [3.84, 11.82, 7.57], [1.28, 10.17, 8.35], [1.27, 15.15, 8.2], [3.84, 9.25, 9.94], [3.83, 14.16, 9.99], [1.28, 12.1, 10.78], [1.28, 16.09, 12.23], [3.84, 10.14, 12.94], [3.84, 13.37, 13.18], [1.28, 10.91, 14.67], [1.28, 14.13, 14.9], [3.84, 8.25, 15.6], [3.84, 12.29, 17.02], [1.28, 10.09, 17.72], [1.28, 14.95, 17.96], [3.84, 9.32, 19.45], [3.84, 14.19, 19.68], [1.28, 11.98, 20.38], [1.28, 16.03, 21.8], [3.84, 10.14, 22.5], [3.84, 13.37, 22.74], [1.28, 10.91, 24.23], [1.28, 14.13, 24.46], [3.86, 8.19, 25.27], [3.8, 12.14, 26.59], [1.22, 10.04, 27.2], [1.26, 14.9, 27.63], [3.76, 9.27, 29.34], [3.74, 13.83, 29.2], [1.25, 12.0, 29.77], [0.14, 2.22, 52.87], [2.71, 15.44, 52.87], [4.93, 7.36, 52.91], [3.05, 10.28, 52.91], [3.08, 5.16, 52.67], [4.89, 12.48, 52.67], [3.99, 0.73, 52.02], [1.42, 3.42, 51.83], [1.44, 14.22, 51.83], [1.43, 8.82, 51.63], [4.1, 6.29, 51.79], [3.88, 11.35, 51.79], [0.16, 5.13, 51.02], [2.7, 12.51, 51.02], [2.78, 7.17, 50.87], [0.09, 10.48, 50.87], [2.63, 1.9, 50.73], [0.23, 15.75, 50.74], [0.2, 7.67, 50.28], [2.67, 9.98, 50.29], [0.06, 2.52, 50.07], [2.8, 15.13, 50.07], [2.59, 4.38, 49.92], [0.27, 13.27, 49.92], [3.82, 3.29, 49.18], [4.16, 14.35, 49.18], [1.43, 0.73, 49.25], [1.23, 6.17, 49.04], [1.62, 11.48, 49.04], [3.99, 8.82, 48.9], [4.65, 4.56, 48.25], [3.33, 13.08, 48.25], [3.16, 2.03, 48.09], [4.82, 15.61, 48.09], [2.66, 7.34, 47.94], [0.2, 10.3, 47.93], [2.76, 10.29, 47.49], [0.1, 7.35, 47.49], [2.25, 15.59, 47.38], [0.61, 2.05, 47.38], [0.76, 13.11, 47.14], [2.09, 4.53, 47.14], [1.43, 8.82, 46.53], [4.17, 11.5, 46.4], [3.8, 6.14, 46.39], [3.99, 0.73, 46.21], [1.59, 14.4, 46.21], [1.27, 3.24, 46.2], [2.8, 13.28, 45.46], [0.05, 4.36, 45.46], [0.23, 15.12, 45.28], [2.63, 2.52, 45.27], [0.11, 9.97, 45.1], [2.75, 7.67, 45.1], [2.75, 15.76, 44.81], [0.11, 1.88, 44.81], [2.63, 10.6, 44.63], [0.23, 7.04, 44.63], [0.05, 12.45, 44.44], [2.8, 5.19, 44.44], [1.26, 11.33, 43.7], [1.59, 6.31, 43.7], [3.99, 8.82, 43.69], [3.8, 14.23, 43.51], [4.17, 3.41, 43.51], [1.43, 0.73, 43.38], [2.09, 12.62, 42.76], [0.76, 5.02, 42.76], [0.61, 10.15, 42.52], [2.25, 7.5, 42.52], [0.1, 15.44, 42.41], [2.76, 2.2, 42.41], [0.2, 2.2, 41.98], [2.66, 15.44, 41.98], [4.81, 7.5, 41.87], [3.17, 10.14, 41.87], [3.32, 5.02, 41.64], [4.65, 12.62, 41.63], [3.99, 0.73, 41.02], [1.61, 3.41, 40.89], [1.24, 14.23, 40.89], [1.43, 8.82, 40.7], [4.15, 6.31, 40.7], [3.83, 11.33, 40.7], [0.24, 5.19, 39.96], [2.61, 12.45, 39.96], [2.79, 7.03, 39.77], [0.07, 10.61, 39.77], [2.67, 1.88, 39.59], [0.19, 15.76, 39.59], [0.19, 7.67, 39.3], [2.67, 9.97, 39.3], [0.07, 2.51, 39.12], [2.79, 15.13, 39.12], [2.61, 4.36, 38.93], [0.24, 13.28, 38.93], [3.82, 3.24, 38.19], [4.15, 14.4, 38.19], [1.43, 0.73, 38.19], [1.24, 6.14, 38.0], [1.61, 11.5, 38.0], [3.99, 8.82, 37.87], [4.65, 4.52, 37.25], [3.32, 13.11, 37.25], [3.17, 2.06, 37.01], [4.81, 15.59, 37.01], [2.61, 7.42, 36.89], [0.17, 10.35, 36.83], [2.75, 10.3, 36.56], [0.05, 7.36, 36.42], [2.32, 15.58, 36.16], [0.62, 2.04, 36.31], [0.88, 13.04, 35.75], [2.12, 4.55, 36.18], [1.38, 8.89, 35.57], [4.02, 11.49, 35.42], [3.72, 6.16, 35.41], [4.07, 0.76, 35.21], [1.83, 14.34, 34.97], [1.27, 3.32, 35.22], [3.15, 13.33, 34.21], [0.03, 4.49, 34.56], [0.5, 15.19, 34.05], [2.63, 2.44, 34.31], [5.05, 10.02, 34.01], [2.37, 7.49, 34.1], [3.04, 15.81, 33.51], [0.11, 2.04, 33.73], [2.41, 10.36, 33.9], [4.97, 7.09, 33.41], [0.66, 12.52, 32.39], [2.57, 5.06, 33.5], [1.06, 10.78, 32.59], [1.36, 6.3, 32.77], [3.59, 8.84, 32.76], [4.35, 14.48, 32.26], [4.0, 3.59, 32.74], [1.61, 0.97, 32.58], [2.41, 10.35, 31.34], [0.53, 4.91, 31.85], [5.07, 9.83, 31.39], [2.12, 7.3, 31.53], [0.15, 16.17, 31.39], [2.8, 2.38, 31.31]], "relaxed_positions_A": [[3.84, 3.73, 7.57], [1.28, 2.08, 8.35], [1.27, 7.06, 8.2], [3.84, 1.16, 9.94], [3.83, 6.07, 9.99], [1.28, 4.01, 10.78], [1.28, 8.0, 12.23], [3.84, 2.05, 12.94], [3.84, 5.27, 13.18], [1.28, 2.82, 14.67], [1.28, 6.04, 14.9], [3.84, 0.15, 15.6], [3.84, 4.2, 17.02], [1.28, 1.99, 17.72], [1.28, 6.86, 17.96], [3.84, 1.23, 19.45], [3.84, 6.1, 19.68], [1.28, 3.89, 20.38], [1.28, 7.94, 21.8], [3.84, 2.05, 22.5], [3.84, 5.27, 22.74], [1.28, 2.82, 24.23], [1.28, 6.04, 24.46], [3.83, 0.12, 25.26], [3.89, 3.96, 26.59], [1.28, 1.88, 27.26], [1.32, 6.88, 27.5], [3.96, 0.97, 29.55], [3.93, 5.9, 28.93], [1.53, 4.0, 29.79], [3.84, 11.82, 7.57], [1.28, 10.17, 8.35], [1.27, 15.15, 8.2], [3.84, 9.25, 9.94], [3.83, 14.16, 9.99], [1.28, 12.1, 10.78], [1.28, 16.09, 12.23], [3.84, 10.14, 12.94], [3.84, 13.37, 13.18], [1.28, 10.91, 14.67], [1.28, 14.13, 14.9], [3.84, 8.25, 15.6], [3.84, 12.29, 17.02], [1.28, 10.09, 17.72], [1.28, 14.95, 17.96], [3.84, 9.32, 19.45], [3.84, 14.19, 19.68], [1.28, 11.98, 20.38], [1.28, 16.03, 21.8], [3.84, 10.14, 22.5], [3.84, 13.37, 22.74], [1.28, 10.91, 24.23], [1.28, 14.13, 24.46], [3.86, 8.21, 25.24], [3.79, 12.18, 26.6], [1.21, 10.02, 27.23], [1.24, 14.94, 27.67], [3.75, 9.21, 29.34], [3.74, 13.86, 29.25], [1.25, 12.02, 29.77], [0.16, 2.24, 52.83], [2.72, 15.46, 52.84], [4.94, 7.38, 52.88], [3.06, 10.3, 52.88], [3.1, 5.18, 52.64], [4.9, 12.5, 52.64], [4.0, 0.75, 51.98], [1.43, 3.44, 51.8], [1.45, 14.24, 51.79], [1.44, 8.84, 51.59], [4.11, 6.31, 51.75], [3.89, 11.37, 51.75], [0.17, 5.15, 50.99], [2.71, 12.53, 50.98], [2.79, 7.19, 50.84], [0.1, 10.5, 50.84], [2.64, 1.92, 50.7], [0.24, 15.77, 50.7], [0.21, 7.69, 50.25], [2.68, 10.0, 50.25], [0.07, 2.54, 50.03], [2.81, 15.15, 50.04], [2.6, 4.4, 49.89], [0.28, 13.29, 49.88], [3.83, 3.31, 49.15], [4.17, 14.37, 49.14], [1.44, 0.75, 49.21], [1.25, 6.19, 49.0], [1.63, 11.5, 49.0], [4.0, 8.84, 48.86], [4.66, 4.58, 48.21], [3.34, 13.1, 48.21], [3.17, 2.06, 48.05], [4.83, 15.63, 48.05], [2.67, 7.36, 47.9], [0.21, 10.32, 47.9], [2.77, 10.31, 47.46], [0.11, 7.37, 47.45], [2.26, 15.61, 47.34], [0.62, 2.08, 47.34], [0.77, 13.13, 47.11], [2.11, 4.55, 47.11], [1.44, 8.84, 46.49], [4.18, 11.52, 46.36], [3.82, 6.16, 46.36], [4.0, 0.75, 46.17], [1.6, 14.42, 46.17], [1.28, 3.26, 46.17], [2.81, 13.31, 45.43], [0.06, 4.38, 45.43], [0.24, 15.14, 45.24], [2.64, 2.54, 45.24], [0.12, 9.99, 45.06], [2.76, 7.69, 45.06], [2.76, 15.78, 44.77], [0.12, 1.9, 44.77], [2.64, 10.63, 44.59], [0.24, 7.06, 44.59], [0.06, 12.47, 44.4], [2.81, 5.21, 44.4], [1.28, 11.35, 43.67], [1.6, 6.33, 43.66], [4.0, 8.84, 43.66], [3.82, 14.25, 43.47], [4.19, 3.43, 43.47], [1.44, 0.75, 43.34], [2.11, 12.64, 42.73], [0.77, 5.04, 42.72], [0.62, 10.17, 42.49], [2.26, 7.52, 42.48], [0.11, 15.46, 42.38], [2.77, 2.22, 42.37], [0.21, 2.22, 41.95], [2.67, 15.46, 41.95], [4.82, 7.52, 41.84], [3.18, 10.17, 41.84], [3.33, 5.04, 41.6], [4.67, 12.64, 41.6], [4.0, 0.75, 40.98], [1.62, 3.43, 40.85], [1.26, 14.25, 40.85], [1.44, 8.84, 40.66], [4.16, 6.33, 40.66], [3.84, 11.35, 40.66], [0.25, 5.21, 39.92], [2.62, 12.47, 39.92], [2.8, 7.05, 39.73], [0.08, 10.63, 39.73], [2.68, 1.9, 39.55], [0.2, 15.78, 39.55], [0.2, 7.69, 39.26], [2.68, 9.99, 39.26], [0.08, 2.53, 39.08], [2.8, 15.15, 39.08], [2.62, 4.38, 38.89], [0.25, 13.31, 38.89], [3.84, 3.26, 38.16], [4.16, 14.42, 38.15], [1.44, 0.75, 38.15], [1.26, 6.16, 37.96], [1.63, 11.52, 37.96], [4.0, 8.84, 37.83], [4.67, 4.55, 37.22], [3.33, 13.14, 37.21], [3.18, 2.08, 36.98], [4.82, 15.61, 36.98], [2.61, 7.45, 36.89], [0.18, 10.36, 36.84], [2.77, 10.32, 36.54], [0.05, 7.38, 36.42], [2.34, 15.61, 36.13], [0.63, 2.03, 36.26], [0.91, 13.03, 35.68], [2.11, 4.61, 36.17], [1.39, 8.91, 35.56], [4.05, 11.55, 35.39], [3.72, 6.15, 35.38], [4.09, 0.77, 35.16], [1.86, 14.37, 34.91], [1.29, 3.34, 35.17], [3.19, 13.34, 34.18], [0.02, 4.5, 34.53], [0.5, 15.24, 34.03], [2.65, 2.42, 34.27], [5.05, 10.03, 34.0], [2.4, 7.52, 34.12], [3.02, 15.8, 33.5], [0.12, 2.05, 33.67], [2.4, 10.36, 33.89], [5.0, 7.12, 33.43], [0.66, 12.5, 32.36], [2.59, 5.07, 33.5], [1.07, 10.77, 32.58], [1.37, 6.31, 32.76], [3.59, 8.83, 32.76], [4.35, 14.49, 32.26], [4.0, 3.59, 32.71], [1.61, 0.97, 32.54], [2.41, 10.35, 31.34], [0.52, 4.98, 31.82], [5.07, 9.82, 31.4], [2.16, 7.29, 31.53], [0.09, 16.22, 31.37], [2.77, 2.41, 31.29]], "largest_force_eV_per_A": 0.034}, "notes_on_the_results": {"warnings": ["In r²SCAN's narrower gaps the two crystals' bands overlap, so charge that passes between them may make the offsets too small.", "The joined cell has rearranged, moving an atom of O in Y₂MoO₆ by 2.3 Å, and another search could end elsewhere."]}, "run_times": ["structure search with the learned potential PET-MAD and D3 (204 atoms): 436 s on 16 vCPUs (Intel Xeon).", "r²SCAN+rVV10 potentials and edges of a bulk crystal in our DFT code, 2 runs (12 to 36 atoms): 6 to 29 s each on 16 vCPUs (AMD EPYC, Intel Xeon).", "HSE06 band edges of a bulk crystal in our DFT code (12 atoms): 10 s on 16 vCPUs (AMD EPYC).", "HSE06 band edges of a bulk crystal in our DFT code (36 atoms): 14 s on 60 vCPUs (AMD EPYC).", "r²SCAN+rVV10 relaxation of a slab in our DFT code, 5 runs (60 to 204 atoms): 97 to 1,655 s each on 16 vCPUs (AMD EPYC, Intel Xeon).", "r²SCAN+rVV10 single point of a slab in our DFT code, 5 runs (60 to 204 atoms): 44 to 729 s each on 16 vCPUs (AMD EPYC, Intel Xeon)."]}